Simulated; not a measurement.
{"formula": "Y5Ir4Si14", "space_group": "P2_1/c", "property": "plasma frequency and Fermi velocity", "method": {"name": "r²SCAN", "program": "The DFT code and BoltzTraP2 26.3.1", "known_error": "In our tests on 28 metals, its plasma frequencies missed the measured ones by 13% in the median and were mostly too high, most of all in the magnets Fe and FeSn, at 1.7 and 2.6 times the measured."}, "notes": ["BoltzTraP2 interpolated the bands from 4174 irreducible k-points. The sums over the Fermi surface are at 300 K, without spin–orbit coupling. The plasma frequency is Drude's, unscreened. All electrons are taken to have one mean free path λ, which isn't calculated. Correlations that make electrons heavier are left out."], "structure": {"cell": {"a": 12.699, "b": 8.013, "c": 7.932, "beta": 98.79}, "sites": [["Y", "2a", 0, 0, 0], ["Y", "4e", 0.369, 0.2503, 0.3408], ["Y", "4e", 0.3693, 0.7488, 0.8434], ["Ir", "4e", 0.0002, 0.6276, 0.8709], ["Ir", "4e", 0.2485, 0.5003, 0.5608], ["Si", "4e", -0.0011, 0.166, 0.3343], ["Si", "4e", 0.1817, 0.2169, 0.5494], ["Si", "4e", 0.182, 0.7165, 0.0404], ["Si", "4e", 0.1825, 0.0044, 0.7601], ["Si", "4e", 0.1823, 0.5041, 0.8291], ["Si", "4e", 0.4441, 0.4992, 0.6105], ["Si", "4e", 0.4442, 0.0002, 0.6132]], "relaxed_in": "r²SCAN", "starting_structure": "a guess, made by putting other elements into another crystal's structure, and relaxing or resizing it with learned potentials"}, "values": {"plasma_frequency_eV": 1.71, "rms_fermi_velocity_1e5_m_per_s": 2.31, "resistivity_times_mean_free_path_1e-16_ohm_m2": 43.7, "lowest_plasma_frequency_eV": 1.46, "highest_plasma_frequency_eV": 1.9, "resistivity_times_mean_free_path_along_best_axis_1e-16_ohm_m2": 37.9, "resistivity_times_mean_free_path_along_worst_axis_1e-16_ohm_m2": 53.0}, "ground_state": {"method": "r²SCAN", "program": "dft", "energy_above_hull_meV_per_atom": 0, "magnetic_order": "none"}, "notes_on_the_results": {"notes": ["The plasma frequency is 1.90 eV along b, 1.75 at 25° from c and 1.46 along [101], with a root mean square of 1.71. On their own k-mesh, these sums have 0.36 states per eV and atom at the Fermi level.", "The resistivity times λ is 37.9 × 10⁻¹⁶ Ω m² along b, 42.7 at 18° from a and 53.0 at 18° from the normal to the ab plane, with a harmonic mean of 43.7."]}, "run_times": {"this_property": ["r²SCAN single point with band energies, 19 runs (46 atoms, 60 k-points): from 28 s (bands at 32 k-points) to 5.0 min (bands at 513 k-points) on 16 vCPUs, summing to 51 min.", "BoltzTraP2, band interpolation and Boltzmann transport, 5 runs (46 atoms, 10 bands): from 3 s (32 irreducible k-points) to 10 s (1,539 irreducible k-points) on 4 vCPUs, summing to 22 s.", "BoltzTraP2, band interpolation and Boltzmann transport (46 atoms, 10 bands, 4,174 irreducible k-points): 43 s on 32 vCPUs (AMD EPYC).", "Together these used 14 vCPU-hours."]}}